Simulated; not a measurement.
{"formula": "Ra2LuCmO6", "space_group": "Fm-3m", "property": "band gap", "method": {"name": "HSE06, without phonons or spin–orbit coupling", "program": "dft"}, "notes": ["HSE06 exaggerates a metal's splitting of the spins, and can make a half-metal of one that really has no such gap, or no moments.", "The calculation keeps the crystal's symmetry, so it could miss a gap that needs orbitals or charges to order, or atoms to pair.", "The remaining notes are on the crystal's structure and ground state.", "Nearly all the compounds of Cm and Ra from which the hull is built are copies of like elements' compounds, so a missing competing phase is likelier than usual.", "A partly filled 5f shell has several states in r²SCAN, and a calculation can end in one that is up to 0.1 eV per atom above the lowest, with another gap and another ranking of the magnetic orders.", "The ground state's moments on curium are the spins alone, without the orbital moments that spin–orbit coupling brings. The real moments on curium, and their order, may be quite different, or they may vanish.", "r²SCAN can choose the wrong magnetic order in a metal."], "caution": "Some of these results are doubtful; see the notes after them.", "values": {"band_gap_eV": 0.0, "gap_of_one_spin_eV": 5.48}, "structure": {"cell": {"a": 8.708}, "sites": [["Ra", "8c", 0.25, 0.25, 0.25], ["Lu", "4a", 0, 0, 0], ["Cm", "4b", 0.5, 0.5, 0.5], ["O", "24e", 0.2513, 0, 0]], "relaxed_in": "r²SCAN", "starting_structure": "a guess, made by putting other elements into another crystal's structure, with its cell estimated from like compounds, by learned potentials and a fit to DFT's volumes"}, "ground_state": {"method": "r²SCAN", "program": "dft", "energy_above_hull_meV_per_atom": 0, "band_gap_eV": 0.0, "band_gap_with_spin_orbit_eV": 0.0, "magnetic_order": "ferromagnetic"}, "notes_on_the_results": {"notes": ["It is a half-metal in HSE06: the minority spin has a gap of 5.48 eV, with the Fermi level about 1.6 eV above the gap's lower edge.", "HSE06's state is the lower of two that were found with the d or f orbitals filled differently, by 9 meV per atom.", "In r²SCAN it is a half-metal too.", "The remaining notes are on the crystal's structure and ground state.", "r²SCAN puts the filled 5f levels of curium too high and the empty ones too low, which can close a gap, and then makes its magnetic order unreliable. Such salts are usually insulators, so the real crystal may well have a gap."], "on_the_method": {"known_error": "In our tests HSE06 and r²SCAN disagreed on which magnets are half-metals, as on Co₂MnSi and Co₂FeSi, and we have no test of one spin's gap against measurement."}}, "run_times": {"this_property": ["HSE06 single point with band energies, 3 runs (10 atoms, 5×5×5 k-mesh, bands at 6 k-points, spin-polarised): 5.6 to 14 min each on 32 vCPUs (Intel Xeon), summing to 30 min.", "PBEsol+U single point, 5 runs (10 atoms, 16 k-points, spin-polarised): 7 to 16 s each on 4 vCPUs (Intel Xeon), summing to 52 s.", "PBEsol+U search for the lowest filling of the orbitals (10 atoms, 16 k-points, spin-polarised, light settings): 91 s on 4 vCPUs (Intel Xeon).", "HSE06 single point (10 atoms, 5×5×5 k-mesh, spin-polarised): 2.3 min on 16 vCPUs (Intel Xeon).", "Together these used 17 vCPU-hours."]}}